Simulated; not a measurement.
{"formula": "V2Ni3Ge", "space_group": "P6_3/mmc", "property": "magnetic ground state among collinear orders", "method": {"name": "r²SCAN", "program": "dft", "known_error": "On metals of V to Ni other than oxides and halides in our tests, it told rightly whether a magnet has a net moment or is an antiferromagnet in 82 of 96, made strong magnets' net moments 14% too large on average, and gave moments to 13 of 22 that have no magnetic order. Its competing phases and elements may have used any of our builds. Put on one zero, their energies agreed within 0.13 meV per atom in nine of ten, but about one magnetic run in fifty ended in another state."}, "notes": ["The moments are spins alone, and a site's is that within a sphere whose radius is about 0.4 of its atom's shortest bond.", "The polarisation is averaged over about 0.1 eV.", "Moments that are too large can reverse the polarisation's sign, as they do in iron.", "In our tests r²SCAN made most magnetic metals' net moments too large, a few by over half. A weak moment can be several times too large, and even a large one may not be real."], "caution": "Some of these results are doubtful; see the notes after them.", "values": {"magnetic_order": "ferromagnetic", "kind_of_order_is_decided_in_this_method": true, "net_moment_μB_per_formula_unit": 4.03, "magnetisation_T": 0.65, "site_moments_μB": {"V": 1.36, "Ni": 0.4, "Ge": -0.05}, "spin_polarisation_at_fermi_level_percent": 5, "list_of_orders": [{"order": "parallel spins", "energy_meV_per_magnetic_atom": 0}, {"order": "spins opposed in none of the V–V pairs at 2.68 Å, half at 2.93 Å and half at 5.59 Å", "energy_meV_per_magnetic_atom": 10.2}, {"order": "spins opposed in none of the V–V pairs at 2.68 Å, all at 2.93 Å and all at 5.59 Å (1.6 μB on V)", "energy_meV_per_magnetic_atom": 14.8}, {"order": "spins opposed in none of the V–V pairs at 2.68 Å, 1/3 at 2.93 Å and all at 5.59 Å", "energy_meV_per_magnetic_atom": 60}, {"order": "spins opposed in all of the V–V pairs at 2.68 Å, none at 2.93 Å and none at 5.59 Å", "energy_meV_per_magnetic_atom": 85}]}, "structure": {"cell": {"a": 4.76, "c": 7.409}, "sites": [["V", "4f", "1/3", "2/3", 0.0692], ["Ni", "6h", 0.8279, 0.6558, 0.25], ["Ge", "2a", 0, 0, 0]], "relaxed_in": "r²SCAN", "starting_structure": "a guess, made by putting other elements into a known structure and scaling its cell"}, "ground_state": {"method": "r²SCAN", "program": "dft", "energy_above_hull_meV_per_atom": 34}, "notes_on_the_results": {"notes": ["By their coarse meshes of k-points, the list's energies can be several meV off.", "This is the lowest state found from 12 collinear starts. The list's distances and energies, per V, are from rougher runs with fewer k-points, on the structure relaxed from parallel spins. With the two compared states relaxed and with the full k-points, the best other state lies 5.2 meV per V higher. The list leaves out further states, from +62 up."]}}